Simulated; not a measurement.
{"material": "amorphous Si₃₉La₃₀Ta₂₂Ti₉ oxide", "family": "silicate, aluminate and oxynitride glasses", "design": {"Al": 0, "Mg": 0, "Sr": 0, "La": 30, "Y": 0, "Sc": 0, "Ta": 22, "Ti": 9, "nitrogen": 0}, "nominal_atomic_percent": {"Si": 13.18, "La": 10.13, "Ta": 7.43, "Ti": 3.04, "O": 66.22}, "method": "One small cell of this glass, which a learned potential quenched from the melt. r²SCAN in the DFT code relaxed the atoms without spin, in a cell whose volume the potential had set, and HSE06 was run on the result. A gap lies between a cell's highest filled and lowest empty levels at Γ, so tail and defect states count. The formation energy is from the elements' crystals and O₂ and N₂ molecules, with no correction. The quench is many orders of magnitude faster than any real melt's, and the glass has no hydrogen or pores, so a deposited film may be denser or lighter. This composition may crystallise or unmix when it is really melted.", "check_against_measurements": "None of these values has been checked against measurements.", "atoms_in_the_cell": {"La": 8, "O": 53, "Si": 11, "Ta": 6, "Ti": 2}, "shows_crystalline_order": false, "formation_energy_ev_per_atom": -3.17, "r2scan_gap_ev": 3.448, "hse06_gap_ev": 4.713, "relaxation": {"converged": true, "steps": 11, "energy_change_ev": -0.33, "largest_force_left_ev_per_angstrom": 0.057}, "structure_from_the_learned_potential": {"cubic_cell_side_angstrom": 10.518, "positions_angstrom": {"La": [[1.175, 1.583, 9.737], [8.193, 3.321, 0.37], [7.487, 3.165, 7.018], [6.196, 7.07, 2.427], [6.066, 5.879, 9.231], [0.652, 7.515, 6.169], [0.972, 2.43, 5.785], [1.424, 9.178, 2.543]], "O": [[1.381, 3.704, 0.368], [10.308, 5.884, 2.94], [5.032, 1.979, 8.576], [2.187, 4.542, 2.67], [9.242, 8.864, 7.212], [7.998, 1.043, 0.796], [6.066, 5.188, 6.632], [9.21, 3.323, 5.453], [3.001, 8.811, 10.47], [9.043, 2.089, 8.658], [2.409, 2.25, 4.033], [3.334, 5.369, 6.763], [3.48, 2.283, 0.23], [7.671, 6.008, 0.736], [2.669, 9.901, 4.31], [3.8, 7.118, 8.92], [2.758, 0.447, 8.483], [5.643, 9.824, 5.141], [4.302, 8.353, 2.975], [9.397, 9.705, 2.424], [3.784, 1.552, 6.239], [4.467, 4.148, 4.796], [8.109, 0.097, 4.449], [1.546, 5.404, 8.776], [7.387, 5.424, 4.093], [3.16, 8.241, 6.412], [8.993, 6.189, 5.95], [4.706, 6.612, 0.685], [0.169, 0.698, 7.1], [0.753, 4.832, 4.915], [6.864, 7.659, 7.202], [4.396, 2.321, 2.683], [6.987, 8.856, 1.236], [10.07, 5.44, 10.48], [9.627, 8.015, 0.572], [6.155, 1.865, 5.046], [10.374, 8.985, 4.551], [3.987, 4.307, 9.067], [7.606, 4.365, 8.829], [1.329, 8.516, 8.137], [2.014, 3.129, 7.747], [1.922, 7.052, 3.905], [5.048, 6.811, 5.016], [4.748, 9.922, 7.722], [1.539, 1.189, 1.66], [7.759, 9.479, 9.134], [5.856, 3.573, 0.123], [2.042, 6.421, 0.538], [8.491, 6.948, 9.009], [7.832, 8.059, 4.234], [7.499, 0.619, 6.879], [8.921, 3.556, 2.674], [10.02, 10.415, 9.806]], "Si": [[3.387, 7.226, 0.021], [1.312, 5.594, 3.549], [4.671, 5.401, 5.793], [2.718, 4.542, 8.04], [8.988, 6.659, 0.04], [8.908, 9.292, 3.942], [8.065, 8.234, 8.11], [4.136, 0.905, 7.689], [1.157, 5.222, 10.369], [6.826, 0.414, 5.383], [4.62, 2.963, 9.859]], "Ta": [[9.179, 4.679, 4.063], [4.083, 8.779, 4.769], [2.604, 2.7, 2.076], [9.172, 0.279, 8.066], [8.469, 9.787, 0.649], [3.097, 8.882, 8.327]], "Ti": [[7.351, 6.687, 5.573], [4.341, 2.361, 4.527]]}}, "structure_relaxed_by_dft": {"cubic_cell_side_angstrom": 10.518, "positions_angstrom": {"La": [[1.205, 1.567, 9.729], [8.075, 3.263, 0.366], [7.442, 3.142, 6.988], [6.156, 7.037, 2.447], [6.064, 5.884, 9.188], [0.675, 7.572, 6.272], [1.007, 2.338, 5.745], [1.564, 9.086, 2.66]], "O": [[1.459, 3.765, 0.334], [10.304, 5.855, 2.984], [5.035, 2.002, 8.537], [2.24, 4.598, 2.67], [9.253, 8.873, 7.245], [7.949, 0.984, 0.798], [6.039, 5.205, 6.666], [9.214, 3.253, 5.449], [3.038, 8.863, 10.494], [8.821, 2.065, 8.732], [2.479, 2.301, 3.964], [3.303, 5.306, 6.692], [3.477, 2.268, 0.182], [7.668, 5.986, 0.748], [2.655, 9.875, 4.486], [3.805, 7.165, 8.918], [2.781, 0.483, 8.469], [5.705, 9.766, 5.042], [4.133, 8.33, 3.036], [9.433, 9.672, 2.427], [3.746, 1.662, 6.205], [4.559, 4.179, 4.744], [8.17, 0.073, 4.471], [1.553, 5.467, 8.723], [7.427, 5.387, 4.15], [3.137, 8.156, 6.48], [9.051, 6.201, 5.993], [4.705, 6.635, 0.699], [0.125, 0.755, 7.243], [0.746, 4.656, 4.861], [6.886, 7.658, 7.188], [4.448, 2.443, 2.604], [6.957, 8.839, 1.306], [10.093, 5.44, 10.468], [9.598, 8.006, 0.544], [6.155, 1.805, 4.973], [10.42, 8.982, 4.58], [3.953, 4.304, 9.009], [7.554, 4.335, 8.818], [1.336, 8.684, 8.189], [1.916, 3.146, 7.744], [1.897, 6.997, 4.029], [4.998, 6.822, 5.018], [4.704, 9.978, 7.548], [1.55, 1.291, 1.663], [7.741, 9.43, 9.177], [5.785, 3.627, 0.113], [2.055, 6.466, 0.507], [8.47, 6.909, 9.006], [7.899, 8.03, 4.213], [7.466, 0.6, 6.866], [8.984, 3.49, 2.64], [9.98, 10.459, 9.841]], "Si": [[3.407, 7.281, 0.017], [1.295, 5.559, 3.586], [4.687, 5.411, 5.788], [2.682, 4.536, 7.993], [8.984, 6.636, 0.044], [8.962, 9.278, 3.946], [8.075, 8.217, 8.127], [4.117, 0.971, 7.619], [1.181, 5.27, 10.329], [6.852, 0.38, 5.356], [4.599, 2.979, 9.807]], "Ta": [[9.198, 4.582, 4.046], [4.106, 8.754, 4.84], [2.632, 2.777, 2.022], [9.111, 0.296, 8.152], [8.434, 9.74, 0.706], [3.125, 8.924, 8.305]], "Ti": [[7.464, 6.711, 5.575], [4.383, 2.413, 4.443]]}}, "run_times": ["a learned potential's quench at 7 K/ps in LAMMPS, 4 melts to a run, 4 runs (397 to 400 atoms): 3,962 to 4,023 s each on 4 vCPUs (AMD EPYC).", "a learned potential's quench of 6 small cells in LAMMPS (80 atoms): 267 s on 4 vCPUs (AMD EPYC).", "r²SCAN relaxation, 6 runs (80 atoms): 61 to 146 s each on 16 vCPUs (AMD EPYC).", "r²SCAN single point, 6 runs (80 atoms): 8 to 13 s each on 16 vCPUs (AMD EPYC).", "HSE06 single point, 6 runs (80 atoms): 22 to 55 s each on 16 vCPUs (AMD EPYC)."]}